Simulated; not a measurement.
{"series": "Adsorption of AcOH on metals with adsorbed O, beyond DFT", "what_changes": "the metal, with its usual cover of O", "about": "These values are gathered from the members' own records, and the series may have further members that aren't given here. A pair of members is compared in the methods that have both. The methods disagree on it if two put it in opposite orders, each by more than any stated margin, and it's otherwise too close to tell if one is within that margin. Signs are counted likewise. A percentage is null where the mean size is within the margin. Agreement between methods doesn't show that they're right.", "quantities": [{"quantity": "adsorption energy, in eV", "methods_and_checks": ["Plane-wave PAW DFT, with one adsorbate in a periodic slab's cell. A learned potential proposed the poses, r²SCAN+rVV10 relaxed the best, and the other functionals took its lowest structure, which they relaxed again on metals and left as it was elsewhere, so another form may be lower in them. Each value is for the lowest structure found in which the adsorbate stays whole, counted from the clean slab and the free adsorbate, and is negative for binding. A member that reacted in every start, or in effect in its lowest structure, is missing. Reactions weren't searched for and no barrier was calculated, so a member with no remark on a lower product may be only metastable too. Members can also differ in their cell, as each one's coverage shows, and unlike surfaces in their slab's thickness and in how fully they're ended. The methods beyond DFT are single points on r²SCAN+rVV10's structures. The RPA takes the whole slab and PBEsol's orbitals, and rSE adds renormalised single excitations. A CCSD(T)-corrected value is RPA+rSE's on the slab, or failing that r²SCAN+rVV10's, plus CCSD(T)'s difference from it on a capped cluster."], "members": [{"member": "Mo(110), with half a layer of O in threefold hollows (2×1)", "note": "0.9 per nm²; O bonded to the surface's Mo at 2.18 Å, hydrogen-bonded; in r²SCAN+rVV10 its class is unchecked against measurements; in RPA its class is unchecked against measurements", "RPA": -1.16, "r²SCAN+rVV10": -1.48, "rev-vdW-DF2": -1.29, "vdW-DF2": -1.0}, {"member": "Ru(0001), with a quarter layer of O in hcp hollows (2×2)", "note": "1.0 per nm²; O bonded to the surface's Ru at 2.13 Å, hydrogen-bonded; in r²SCAN+rVV10 its class is unchecked against measurements; in RPA its class is unchecked against measurements", "RPA": -1.06, "r²SCAN+rVV10": -1.38, "rev-vdW-DF2": -1.18, "vdW-DF2": -0.97}], "agreement": {"margin": 0.05, "all methods": {"on_each_member's_sign": {"agree": 2, "disagree": 0}, "on_each_pair's_order": {"agree": 0, "disagree": 0, "too_close_to_tell": 1}}, "r²SCAN+rVV10 against RPA": {"on_each_member's_sign": {"agree": 2, "disagree": 0}, "on_each_pair's_order": {"agree": 1, "disagree": 0}, "mean_difference": -0.32, "mean_absolute_difference_as_percent_of_the_mean_size": 28.8, "mean_absolute_difference_in_changes_between_members_as_percent_of_their_mean_size": 0.0}, "rev-vdW-DF2 against RPA": {"on_each_member's_sign": {"agree": 2, "disagree": 0}, "on_each_pair's_order": {"agree": 1, "disagree": 0}, "mean_difference": -0.125, "mean_absolute_difference_as_percent_of_the_mean_size": 11.3, "mean_absolute_difference_in_changes_between_members_as_percent_of_their_mean_size": 10.0}, "vdW-DF2 against RPA": {"on_each_member's_sign": {"agree": 2, "disagree": 0}, "on_each_pair's_order": {"agree": 0, "disagree": 0, "too_close_to_tell": 1}, "mean_difference": 0.125, "mean_absolute_difference_as_percent_of_the_mean_size": 11.3, "mean_absolute_difference_in_changes_between_members_as_percent_of_their_mean_size": 70.0}}}]}